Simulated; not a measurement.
{"series": "On Co(0001) with an adatom, one Co atom takes one PF₃ after another", "what_changes": "their number", "about": "These values are gathered from the members' own records, and the series may have further members that aren't given here. A pair of members is compared in the methods that have both. The methods disagree on it if two put it in opposite orders, each by more than any stated margin, and it's otherwise too close to tell if one is within that margin. Signs are counted likewise. A percentage is null where the mean size is within the margin. Agreement between methods doesn't show that they're right.", "quantities": [{"quantity": "the energy to take up the last ligand, in eV", "methods_and_checks": ["A model of a step in thermal atomic layer etching. Materials and reagents are varied systematically, so this pair needn't be a known or workable etch. Each value is the energy of its equation's right side less the left, so a large positive one is a very unfavourable step. What isn't in square brackets is a gas. Each gas is the one written molecule, though some would condense or form dimers, as those of Al and Ga do strongly. Plane-wave PAW DFT, with no zero-point terms. Learned potentials proposed the structures, r²SCAN+rVV10 converged them, and any other method is a single point on those. RPBE has no dispersion term, so can put a state that dispersion binds, as it does a large adsorbed molecule, far too high. This sort of step hasn't been checked against measurements on surfaces."], "members": [{"member": "1", "note": "[surface] + PF₃ → [Co with 1 PF₃]. By a learned potential, the surface with 1 PF₃ on its Co atom is metastable by about 1.1 eV.", "r²SCAN+rVV10": -1.26, "rev-vdW-DF2": -1.03, "RPBE": -0.62}, {"member": "2", "note": "[Co with 1 PF₃] + PF₃ → [Co with 2 PF₃]. By a learned potential, the surface with 2 PF₃ on its Co atom is metastable by about 1.3 eV.", "r²SCAN+rVV10": -1.62, "rev-vdW-DF2": -1.32, "RPBE": -0.59}, {"member": "3", "note": "[Co with 2 PF₃] + PF₃ → [Co with 3 PF₃]. By a learned potential, the surface with 3 PF₃ on its Co atom is metastable by about 1.4 eV.", "r²SCAN+rVV10": -1.95, "rev-vdW-DF2": -1.63, "RPBE": -0.76}, {"member": "4", "note": "One of its states wasn't found as a sound minimum, though it may have one."}], "agreement": {"margin": 0.03, "rev-vdW-DF2 against r²SCAN+rVV10": {"on_each_member's_sign": {"agree": 3, "disagree": 0}, "on_each_pair's_order": {"agree": 3, "disagree": 0}, "mean_difference": 0.283, "mean_absolute_difference_as_percent_of_the_mean_size": 17.6, "mean_absolute_difference_in_changes_between_members_as_percent_of_their_mean_size": 13.0}, "RPBE against r²SCAN+rVV10": {"on_each_member's_sign": {"agree": 3, "disagree": 0}, "on_each_pair's_order": {"agree": 2, "disagree": 0, "too_close_to_tell": 1}, "mean_difference": 0.953, "mean_absolute_difference_as_percent_of_the_mean_size": 59.2, "mean_absolute_difference_in_changes_between_members_as_percent_of_their_mean_size": 79.7}}}, {"quantity": "the energy for the atom to leave with its ligands, in eV", "methods_and_checks": ["A model of a step in thermal atomic layer etching. Materials and reagents are varied systematically, so this pair needn't be a known or workable etch. Each value is the energy of its equation's right side less the left, so a large positive one is a very unfavourable step. What isn't in square brackets is a gas. Each gas is the one written molecule, though some would condense or form dimers, as those of Al and Ga do strongly. Plane-wave PAW DFT, with no zero-point terms. Learned potentials proposed the structures, r²SCAN+rVV10 converged them, and any other method is a single point on those. RPBE has no dispersion term, so can put a state that dispersion binds, as it does a large adsorbed molecule, far too high. This sort of step hasn't been checked against measurements on surfaces."], "members": [{"member": "1", "note": "[Co with 1 PF₃] → [flat surface] + Co(PF₃). In r²SCAN+rVV10 another spin of Co(PF₃) lies within 0.3 eV, which the other methods didn't calculate and may prefer. By a learned potential, the surface with 1 PF₃ on its Co atom is metastable by about 1.1 eV.", "r²SCAN+rVV10": 4.12, "rev-vdW-DF2": 3.64, "RPBE": 2.93}, {"member": "2", "note": "[Co with 2 PF₃] → [flat surface] + Co(PF₃)₂. By a learned potential, the surface with 2 PF₃ on its Co atom is metastable by about 1.3 eV.", "r²SCAN+rVV10": 3.98, "rev-vdW-DF2": 3.4, "RPBE": 2.15}, {"member": "3", "note": "[Co with 3 PF₃] → [flat surface] + Co(PF₃)₃. By a learned potential, the surface with 3 PF₃ on its Co atom is metastable by about 1.4 eV.", "r²SCAN+rVV10": 4.18, "rev-vdW-DF2": 3.52, "RPBE": 1.78}, {"member": "4", "note": "One of its states wasn't found as a sound minimum, though it may have one."}], "agreement": {"margin": 0.03, "all methods but RPBE": {"on_each_member's_sign": {"agree": 3, "disagree": 0}, "on_each_pair's_order": {"agree": 2, "disagree": 1}}, "all methods": {"on_each_member's_sign": {"agree": 3, "disagree": 0}, "on_each_pair's_order": {"agree": 1, "disagree": 2}}, "rev-vdW-DF2 against r²SCAN+rVV10": {"on_each_member's_sign": {"agree": 3, "disagree": 0}, "on_each_pair's_order": {"agree": 2, "disagree": 1}, "mean_difference": -0.573, "mean_absolute_difference_as_percent_of_the_mean_size": 14.0, "mean_absolute_difference_in_changes_between_members_as_percent_of_their_mean_size": 90.0}, "RPBE against r²SCAN+rVV10": {"on_each_member's_sign": {"agree": 3, "disagree": 0}, "on_each_pair's_order": {"agree": 1, "disagree": 2}, "mean_difference": -1.81, "mean_absolute_difference_as_percent_of_the_mean_size": 44.1, "mean_absolute_difference_in_changes_between_members_as_percent_of_their_mean_size": 605.0}}}, {"quantity": "the energy of the whole removal from this site, in eV", "methods_and_checks": ["A model of a step in thermal atomic layer etching. Materials and reagents are varied systematically, so this pair needn't be a known or workable etch. Each value is the energy of its equation's right side less the left, so a large positive one is a very unfavourable step. What isn't in square brackets is a gas. Each gas is the one written molecule, though some would condense or form dimers, as those of Al and Ga do strongly. Plane-wave PAW DFT, with no zero-point terms. Learned potentials proposed the structures, r²SCAN+rVV10 converged them, and any other method is a single point on those. RPBE has no dispersion term, so can put a state that dispersion binds, as it does a large adsorbed molecule, far too high. This sort of step hasn't been checked against measurements on surfaces."], "members": [{"member": "1", "note": "[surface] + PF₃ → [flat surface] + Co(PF₃). In r²SCAN+rVV10 another spin of Co(PF₃) lies within 0.3 eV, which the other methods didn't calculate and may prefer.", "r²SCAN+rVV10": 2.85, "rev-vdW-DF2": 2.6, "RPBE": 2.32}, {"member": "2", "note": "[surface] + 2 PF₃ → [flat surface] + Co(PF₃)₂.", "r²SCAN+rVV10": 1.09, "rev-vdW-DF2": 1.04, "RPBE": 0.94}, {"member": "3", "note": "[surface] + 3 PF₃ → [flat surface] + Co(PF₃)₃.", "r²SCAN+rVV10": -0.66, "rev-vdW-DF2": -0.47, "RPBE": -0.19}, {"member": "4", "note": "[surface] + 4 PF₃ → [flat surface] + Co(PF₃)₄. Its own record lists a doubt.", "r²SCAN+rVV10": -2.75, "rev-vdW-DF2": -2.24, "RPBE": -1.58}], "agreement": {"margin": 0.03, "all methods but RPBE": {"on_each_member's_sign": {"agree": 4, "disagree": 0}, "on_each_pair's_order": {"agree": 6, "disagree": 0}}, "all methods": {"on_each_member's_sign": {"agree": 4, "disagree": 0}, "on_each_pair's_order": {"agree": 6, "disagree": 0}}, "rev-vdW-DF2 against r²SCAN+rVV10": {"on_each_member's_sign": {"agree": 4, "disagree": 0}, "on_each_pair's_order": {"agree": 6, "disagree": 0}, "mean_difference": 0.1, "mean_absolute_difference_as_percent_of_the_mean_size": 13.6, "mean_absolute_difference_in_changes_between_members_as_percent_of_their_mean_size": 13.6}, "RPBE against r²SCAN+rVV10": {"on_each_member's_sign": {"agree": 4, "disagree": 0}, "on_each_pair's_order": {"agree": 6, "disagree": 0}, "mean_difference": 0.24, "mean_absolute_difference_as_percent_of_the_mean_size": 31.6, "mean_absolute_difference_in_changes_between_members_as_percent_of_their_mean_size": 30.8}}}, {"quantity": "the energy of the whole removal from the bulk crystal, in eV", "methods_and_checks": ["A model of a step in thermal atomic layer etching. Materials and reagents are varied systematically, so this pair needn't be a known or workable etch. Each value is the energy of its equation's right side less the left, so a large positive one is a very unfavourable step. What isn't in square brackets is a gas. Each gas is the one written molecule, though some would condense or form dimers, as those of Al and Ga do strongly. Plane-wave PAW DFT, with no zero-point terms. Learned potentials proposed the structures, r²SCAN+rVV10 converged them, and any other method is a single point on those. RPBE has no dispersion term, so can put a state that dispersion binds, as it does a large adsorbed molecule, far too high. This sort of step hasn't been checked against measurements on surfaces."], "members": [{"member": "1", "note": "[Co's share of the crystal] + PF₃ → Co(PF₃). In r²SCAN+rVV10 another spin of Co(PF₃) lies within 0.3 eV, which the other methods didn't calculate and may prefer.", "r²SCAN+rVV10": 3.7, "rev-vdW-DF2": 3.68, "RPBE": 3.16}, {"member": "2", "note": "[Co's share of the crystal] + 2 PF₃ → Co(PF₃)₂.", "r²SCAN+rVV10": 1.95, "rev-vdW-DF2": 2.12, "RPBE": 1.79}, {"member": "3", "note": "[Co's share of the crystal] + 3 PF₃ → Co(PF₃)₃.", "r²SCAN+rVV10": 0.2, "rev-vdW-DF2": 0.6, "RPBE": 0.65}, {"member": "4", "note": "[Co's share of the crystal] + 4 PF₃ → Co(PF₃)₄. Its own record lists a doubt.", "r²SCAN+rVV10": -1.9, "rev-vdW-DF2": -1.17, "RPBE": -0.73}], "agreement": {"margin": 0.03, "all methods but RPBE": {"on_each_member's_sign": {"agree": 4, "disagree": 0}, "on_each_pair's_order": {"agree": 6, "disagree": 0}}, "all methods": {"on_each_member's_sign": {"agree": 4, "disagree": 0}, "on_each_pair's_order": {"agree": 6, "disagree": 0}}, "rev-vdW-DF2 against r²SCAN+rVV10": {"on_each_member's_sign": {"agree": 4, "disagree": 0}, "on_each_pair's_order": {"agree": 6, "disagree": 0}, "mean_difference": 0.32, "mean_absolute_difference_as_percent_of_the_mean_size": 17.0, "mean_absolute_difference_in_changes_between_members_as_percent_of_their_mean_size": 13.4}, "RPBE against r²SCAN+rVV10": {"on_each_member's_sign": {"agree": 4, "disagree": 0}, "on_each_pair's_order": {"agree": 6, "disagree": 0}, "mean_difference": 0.23, "mean_absolute_difference_as_percent_of_the_mean_size": 29.9, "mean_absolute_difference_in_changes_between_members_as_percent_of_their_mean_size": 30.9}}}]}